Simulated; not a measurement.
{"material": "Im-3m Ta(110) on R-3 CaSnO₃(10-14)", "family": "metals on semiconductors and insulators", "design": {"substrate": "CaSnO3 R-3", "film": "Ta", "fit": 1}, "method": "One abrupt interface between two stoichiometric slabs in vacuum, at 0 K, with the film strained to the substrate. Indices are on the axes of each space group's standard setting. Each crystal was relaxed beforehand in r²SCAN+rVV10 in VASP. The learned potential PET-MAD ranked its faces and endings, and with D3 chose the arrangement, and but for magnetic metals and some other magnets set the film's thinning and inner displacements and each slab's far face, which DFT holds as they are. r²SCAN+rVV10 in our DFT code (PAW, 480 eV, dipole correction) relaxed up to 6 Å on each side of the interface, and the same atoms of each slab alone, for up to three pairs of endings. The values are those of the pair with the highest work of separation less the cost of its two cuts, which is the potential's less what the bare slabs gain in DFT. Band edges are those of the unstrained bulk crystals in HSE06, plus any spin–orbit shift from r²SCAN in VASP, lined up by the atoms' potentials in each slab's middle, and followed to the interface along any field there.", "check_against_measurements": {"summary": "The barriers were compared with published measurements on 249 pairs, whatever face was measured and with a pair's two barriers related by its measured gap, and were 0.45 eV off for electrons and 0.53 for holes (root mean square), with the largest misses on wide gaps. Their differences between two substrates under one metal beat predicting none, though for electrons only narrowly without the gaps of over 5 eV, but those between two metals on one substrate didn't: they were 0.44 eV off against 0.38, though 70% of those measured at 0.2 eV or more had the right sign. The works were compared with those of 62 pairs, mostly from liquid drops on ceramics or glass and then raised by 28% (the median by which the solid metals' calculated surface energies exceed their liquids' measured surface tensions), and were 0.76 J/m² too high on average, most of all on nitrides, SiC and diamond, and their differences were worse than predicting none (1.04 against 0.54 J/m²). The dipole is unchecked. Where two metals' barriers were calculated to differ by 0.65 eV or more, the measured difference was typically a third of that, so a ranking of metals is the calculation's, and may not hold in real contacts. The 25 electron barriers that were calculated at 0.6 eV or less, with 1.5 eV or more for holes, were 0.5 eV too low on average. About a fifth of the library was added after this comparison: most of its magnets, ordered alloys and semimetals, every crystal of over 24 atoms, and those with Pr, Nd or a noble gas. Eleven electron barriers with those metals, seven of them Cr's, were then 0.77 eV off, or 0.43 without Cr on BN, which was 2.2 eV too low. Three more were stopped unfinished.", "properties": {"electron barrier": {"bar": "missed, with an error in a change of substrate of 0.63 eV, against a bar of 0.40 and 1.31 for predicting no change", "least_change_taken_as_resolved": "0.65 eV"}, "hole barrier": {"bar": "missed, with an error in a change of substrate of 0.80 eV, against a bar of 0.40 and 1.71 for predicting no change", "least_change_taken_as_resolved": "0.8 eV"}}, "failed": {"a barrier's change between two metals on one substrate": "an error of 0.44 eV, against a bar of 0.40 and 0.38 for predicting no change", "work of separation": "an error in a change of 1.04 J/m², against a bar of 0.45 and 0.54 for predicting no change"}}, "known_limit": "Against measurements of liquid metals on crystals with a gap, this method's works of separation did worse than predicting no change. They are those of ideal, clean faces, and can be many times the measured ones, above all on diamond, SiC and nitrides. Our DFT code often warns that a k-mesh, which is shifted off Γ, lacks the crystal's symmetry. For 107 bulk crystals with that warning, the HSE06 gaps were within 0.1 eV of VASP's. Its effect on the slabs is untested.", "warnings": ["Nothing tests how far the two crystals would react in time, or whether this interface could be grown. Other faces, endings or oxygen contents can give very different values."], "caution": "Some of these results are doubtful; see the notes after them.", "substrate": {"formula": "CaSnO3", "space_group": "R-3", "lattice_lengths_A": [5.504, 5.504, 15.254], "face": "(10-14)", "cells_in_the_ending": 1, "outer_planes_before_relaxing": "O, SnO₂ at 0.8 Å, Ca at 1.1 Å, CaSn at 1.5 Å", "on_the_relaxed_bare_face": "each element's outermost atom lies at a depth of 0.0 Å for O, 1.0 Å for Sn and 1.1 Å for Ca", "hse06_gap_eV": 4.8, "r2scan_rvv10_gap_without_spin_orbit_coupling_eV": 3.74, "spin_orbit_coupling_included": true, "bare_ionisation_energy_eV": 7.89, "bare_electron_affinity_eV": 3.09}, "film": {"formula": "Ta", "space_group": "Im-3m", "lattice_lengths_A": [3.294, 3.294, 3.294], "face": "(110)", "cells_in_the_ending": 1, "outer_planes_before_relaxing": "Ta, Ta at 2.3 Å", "note": "The lattice lengths are the unstrained crystal's, and the bare levels the strained film's.", "bare_work_function_eV": 4.99}, "fit": "6 cells of Ta(110) on 1 of CaSnO₃(10-14), with [1-1-1] along [1-210], in 44.8 Å² and 100 atoms; the film is strained by +0.9% and −3.5% in the plane and +1.5% along its normal", "values": {"electron_barrier_eV": 0.82, "hole_barrier_eV": 3.98, "work_of_separation_J_per_m2": 3.15, "shortest_distance_across_A": 1.99, "interface_dipole_eV": 1.08}, "standard_errors": {}, "definitions": {"electron_barrier_eV": "The substrate's conduction edge less the Fermi level.", "hole_barrier_eV": "The Fermi level less the substrate's valence edge.", "work_of_separation_J_per_m2": "The energy to part the interface into two relaxed slabs, with the film still strained.", "shortest_distance_across_A": "The shortest distance between an atom of the substrate and one of the film.", "interface_dipole_eV": "How far joining raises the film's levels against the substrate's, from where a common vacuum level puts them."}, "search": ["the learned potential PET-MAD, with D3's dispersion, relaxed 32 placings, and has a work of separation of 3.25 J/m² for this one", "CaSnO₃ ends, before relaxing and in one cell of its face, in O, SnO₂ at 0.8 Å, Ca at 1.1 Å, CaSn at 1.5 Å"], "other_endings": [], "bonding": "shortest distance across 1.99 Å (Ta–O, the film's atom first); contacts within 1.17 times their covalent radii and 0.7 Å of both atoms' shortest: Ta–O 15.6 per nm² at 1.99–2.19 Å", "structure": {"cell_A": [[5.504, 0.0, 0.0], [0.0, 8.139, 0.0], [0.0, 0.0, 44.8]], "symbols": "O O O Sn Ca Ca Sn O O O O O O Sn Ca Ca Sn O O O O O O Sn Ca Ca Sn O O O O O O Sn Ca Ca Sn O O O O O O Sn Ca Ca Sn O O O O O O Sn Ca Ca Sn O O O O O O Sn Ca Ca Sn O O O Ta Ta Ta Ta Ta Ta Ta Ta Ta Ta Ta Ta Ta Ta Ta Ta Ta Ta Ta Ta Ta Ta Ta Ta Ta Ta Ta Ta Ta Ta", "substrate_atoms": 70, "positions_from_the_learned_potential_A": [[3.83, 0.21, 6.77], [5.06, 5.6, 7.39], [0.91, 1.28, 7.48], [5.43, 7.57, 7.74], [5.49, 3.33, 7.85], [2.92, 5.33, 8.15], [2.73, 0.9, 8.29], [1.75, 7.17, 8.62], [3.36, 2.91, 8.49], [4.33, 8.09, 9.39], [1.13, 4.16, 9.62], [2.09, 1.3, 10.29], [3.7, 5.09, 10.34], [2.74, 3.21, 10.56], [2.74, 7.13, 10.83], [0.01, 0.78, 11.09], [0.0, 4.69, 11.27], [4.54, 2.82, 11.48], [0.66, 6.6, 11.58], [1.63, 3.71, 12.23], [3.88, 7.91, 12.61], [4.84, 5.01, 13.27], [0.96, 0.67, 13.33], [0.0, 6.93, 13.56], [0.0, 2.7, 13.76], [2.75, 4.5, 14.06], [2.75, 0.27, 14.26], [1.79, 6.53, 14.49], [3.42, 2.19, 14.55], [4.38, 7.43, 15.21], [1.12, 3.49, 15.59], [2.09, 0.59, 16.25], [3.71, 4.39, 16.31], [2.75, 2.51, 16.54], [2.75, 6.43, 16.74], [0.0, 0.08, 17.04], [5.5, 3.99, 17.23], [4.54, 2.11, 17.46], [0.67, 5.91, 17.53], [1.63, 3.01, 18.18], [3.88, 7.21, 18.57], [4.84, 4.31, 19.23], [0.96, 8.11, 19.29], [0.0, 6.23, 19.52], [0.0, 2.01, 19.71], [2.75, 3.8, 20.02], [2.75, 7.71, 20.21], [1.79, 5.83, 20.44], [3.42, 1.5, 20.5], [4.38, 6.73, 21.16], [1.12, 2.8, 21.54], [2.09, 8.03, 22.2], [3.71, 3.7, 22.31], [2.76, 1.81, 22.49], [2.73, 5.74, 22.64], [5.5, 7.51, 22.96], [0.02, 3.29, 23.2], [4.54, 1.38, 23.43], [0.79, 5.14, 23.68], [1.66, 2.27, 24.18], [3.85, 6.49, 24.48], [4.84, 3.54, 25.12], [0.89, 7.49, 25.04], [5.42, 5.59, 25.61], [5.45, 1.34, 25.69], [2.73, 3.58, 25.67], [2.71, 7.55, 25.86], [2.19, 5.62, 26.54], [4.03, 2.28, 27.43], [5.25, 7.69, 27.55], [3.71, 0.43, 38.03], [2.79, 7.22, 35.79], [3.7, 0.43, 33.4], [2.79, 7.22, 30.99], [3.65, 0.49, 28.59], [4.63, 5.86, 38.03], [3.71, 4.5, 35.79], [4.62, 5.86, 33.4], [3.71, 4.53, 31.03], [4.71, 5.94, 28.65], [0.04, 3.15, 38.03], [4.62, 1.79, 35.79], [0.03, 3.15, 33.4], [4.61, 1.79, 31.02], [5.45, 3.15, 28.67], [0.96, 0.43, 38.03], [0.04, 7.22, 35.79], [0.95, 0.43, 33.4], [0.02, 7.19, 31.04], [0.95, 0.41, 28.89], [1.87, 5.86, 38.03], [0.95, 4.5, 35.79], [1.87, 5.86, 33.4], [0.95, 4.5, 31.03], [1.99, 5.71, 28.49], [2.79, 3.15, 38.03], [1.87, 1.79, 35.79], [2.79, 3.15, 33.4], [1.86, 1.81, 31.11], [2.69, 3.1, 28.87]], "relaxed_positions_A": [[3.83, 0.21, 6.77], [5.06, 5.6, 7.39], [0.91, 1.28, 7.48], [5.43, 7.57, 7.74], [5.49, 3.33, 7.85], [2.92, 5.33, 8.15], [2.73, 0.9, 8.29], [1.75, 7.17, 8.62], [3.36, 2.91, 8.49], [4.33, 8.09, 9.39], [1.13, 4.16, 9.62], [2.09, 1.3, 10.29], [3.7, 5.09, 10.34], [2.74, 3.21, 10.56], [2.74, 7.13, 10.83], [0.01, 0.78, 11.09], [0.0, 4.69, 11.27], [4.54, 2.82, 11.48], [0.66, 6.6, 11.58], [1.63, 3.71, 12.23], [3.88, 7.91, 12.61], [4.84, 5.01, 13.27], [0.96, 0.67, 13.33], [0.0, 6.93, 13.56], [0.0, 2.7, 13.76], [2.75, 4.5, 14.06], [2.75, 0.27, 14.26], [1.79, 6.53, 14.49], [3.42, 2.19, 14.55], [4.38, 7.43, 15.21], [1.12, 3.49, 15.59], [2.09, 0.59, 16.25], [3.71, 4.39, 16.31], [2.75, 2.51, 16.54], [2.75, 6.43, 16.74], [0.0, 0.08, 17.04], [5.5, 3.99, 17.23], [4.54, 2.11, 17.46], [0.67, 5.91, 17.53], [1.63, 3.01, 18.18], [3.88, 7.21, 18.57], [4.84, 4.31, 19.23], [0.96, 8.11, 19.29], [0.0, 6.23, 19.52], [0.0, 2.01, 19.71], [2.75, 3.8, 20.02], [2.75, 7.71, 20.21], [1.79, 5.83, 20.44], [3.42, 1.5, 20.5], [4.38, 6.73, 21.16], [1.12, 2.8, 21.54], [2.08, 8.04, 22.18], [3.72, 3.7, 22.27], [2.76, 1.81, 22.49], [2.72, 5.73, 22.66], [5.49, 7.5, 22.97], [0.01, 3.3, 23.2], [4.54, 1.39, 23.4], [0.76, 5.16, 23.66], [1.66, 2.29, 24.17], [3.83, 6.5, 24.46], [4.83, 3.54, 25.11], [0.86, 7.51, 25.04], [5.39, 5.61, 25.63], [5.39, 1.33, 25.68], [2.72, 3.54, 25.76], [2.69, 7.55, 25.86], [2.12, 5.62, 26.5], [4.06, 2.28, 27.46], [5.3, 7.77, 27.56], [3.77, 0.44, 38.07], [2.85, 7.23, 35.82], [3.77, 0.45, 33.44], [2.83, 7.23, 31.04], [3.67, 0.49, 28.62], [4.69, 5.87, 38.07], [3.77, 4.51, 35.82], [4.69, 5.87, 33.44], [3.76, 4.55, 31.07], [4.75, 5.95, 28.64], [0.11, 3.16, 38.07], [4.69, 1.8, 35.82], [0.1, 3.16, 33.44], [4.68, 1.81, 31.07], [5.52, 3.17, 28.7], [1.02, 0.44, 38.07], [0.1, 7.23, 35.82], [1.02, 0.45, 33.44], [0.08, 7.21, 31.09], [0.98, 0.48, 28.91], [1.94, 5.87, 38.07], [1.02, 4.51, 35.82], [1.93, 5.87, 33.44], [1.01, 4.53, 31.05], [2.05, 5.76, 28.48], [2.86, 3.16, 38.07], [1.94, 1.8, 35.82], [2.85, 3.16, 33.44], [1.92, 1.81, 31.14], [2.75, 3.13, 28.89]], "largest_force_eV_per_A": 0.047}, "notes_on_the_results": {"warnings": ["The joined cell has rearranged, moving an atom of O in CaSnO₃ by 2.0 Å, and another search could end elsewhere.", "The crystals have begun to react or mix, and the values include that. These atoms have lost at least half of their shortest bonds to their own crystal, and are bonded to the other: 1 O of CaSnO₃ (from Sn to Ta)."]}, "run_times": ["structure search with the learned potential PET-MAD and D3 (100 atoms): 226 s on 16 vCPUs (AMD EPYC).", "r²SCAN+rVV10 potentials and edges of a bulk crystal in our DFT code (10 atoms): 6 s on 16 vCPUs (AMD EPYC).", "HSE06 band edges of a bulk crystal in our DFT code (10 atoms): 25 s on 16 vCPUs (Intel Xeon).", "r²SCAN+rVV10 relaxation of a slab in our DFT code, 3 runs (30 to 100 atoms): 82 to 310 s each on 16 vCPUs (AMD EPYC).", "r²SCAN+rVV10 single point of a slab in our DFT code, 3 runs (30 to 100 atoms): 19 to 240 s each on 16 vCPUs (AMD EPYC, Intel Xeon)."]}